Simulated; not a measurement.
{"series": "Paramagnetic pairs with Zn on a site of Ga in crystalline InGaZnO₄, with Ga and Zn ordered in rows, at the charge -1", "what_changes": "its partner (a small v is a vacancy)", "about": "These values are gathered from the members' own records, and the series may have further members that aren't given here. A pair of members is compared in the methods that have both. The methods disagree on it if two put it in opposite orders, each by more than any stated margin, and it's otherwise too close to tell if one is within that margin. Signs are counted likewise. A percentage is null where the mean size is within the margin. Agreement between methods doesn't show that they're right.", "quantities": [{"quantity": "the principal hyperfine coupling of ⁶⁹Ga, for the shell and along the axis where it's largest in HSE06, in MHz", "methods_and_checks": ["These are calculated by DFT in VASP, in HSE06, a dielectric-dependent PBE0, r²SCAN and PBEsol, all at HSE06's static structure, with no spin–orbit coupling. Even in the hybrids, a small isotropic part can be off by tens of per cent or more for that reason, as each record's tests on radicals show. Each cell has one k-point. For the same spin density a coupling goes as 1/S. Against measured couplings, HSE06's median error in size was 7% for nuclei other than transition-metal guests' own, which passed our check, and 39% for those, which missed it: d³ and d⁵ ions were too small, and the d⁷ and d⁸ ions of Co, Ni and Cu too large."], "members": [{"member": "Li_Zn, S = 1/2", "HSE06": -39.1, "DD-PBE0": -38.9, "r²SCAN": -41.1, "PBEsol": -29.6}, {"member": "Zn_Ga, S = 1/2", "HSE06": -7.39, "DD-PBE0": -7.25, "r²SCAN": -9.37, "PBEsol": -7.38}], "agreement": {"margin": 1.0, "all methods": {"on_each_member's_sign": {"agree": 2, "disagree": 0}, "on_each_pair's_order": {"agree": 1, "disagree": 0}}, "DD-PBE0 against HSE06": {"on_each_member's_sign": {"agree": 2, "disagree": 0}, "on_each_pair's_order": {"agree": 1, "disagree": 0}, "mean_difference": 0.17, "mean_absolute_difference_as_percent_of_the_mean_size": 0.7, "mean_absolute_difference_in_changes_between_members_as_percent_of_their_mean_size": 0.2}, "r²SCAN against HSE06": {"on_each_member's_sign": {"agree": 2, "disagree": 0}, "on_each_pair's_order": {"agree": 1, "disagree": 0}, "mean_difference": -1.99, "mean_absolute_difference_as_percent_of_the_mean_size": 8.6, "mean_absolute_difference_in_changes_between_members_as_percent_of_their_mean_size": 0.1}, "PBEsol against HSE06": {"on_each_member's_sign": {"agree": 2, "disagree": 0}, "on_each_pair's_order": {"agree": 1, "disagree": 0}, "mean_difference": 4.75, "mean_absolute_difference_as_percent_of_the_mean_size": 20.5, "mean_absolute_difference_in_changes_between_members_as_percent_of_their_mean_size": 29.9}}}, {"quantity": "the principal hyperfine coupling of ¹¹⁵In, for the shell and along the axis where it's largest in HSE06, in MHz", "methods_and_checks": ["These are calculated by DFT in VASP, in HSE06, a dielectric-dependent PBE0, r²SCAN and PBEsol, all at HSE06's static structure, with no spin–orbit coupling. Even in the hybrids, a small isotropic part can be off by tens of per cent or more for that reason, as each record's tests on radicals show. Each cell has one k-point. For the same spin density a coupling goes as 1/S. Against measured couplings, HSE06's median error in size was 7% for nuclei other than transition-metal guests' own, which passed our check, and 39% for those, which missed it: d³ and d⁵ ions were too small, and the d⁷ and d⁸ ions of Co, Ni and Cu too large."], "members": [{"member": "Li_Zn, S = 1/2", "HSE06": -21.9, "DD-PBE0": -21.5, "r²SCAN": -21.2, "PBEsol": -19.2}, {"member": "Zn_Ga, S = 1/2", "HSE06": -13.3, "DD-PBE0": -13.1, "r²SCAN": -15.7, "PBEsol": -17.0}], "agreement": {"margin": 1.0, "all methods": {"on_each_member's_sign": {"agree": 2, "disagree": 0}, "on_each_pair's_order": {"agree": 1, "disagree": 0}}, "DD-PBE0 against HSE06": {"on_each_member's_sign": {"agree": 2, "disagree": 0}, "on_each_pair's_order": {"agree": 1, "disagree": 0}, "mean_difference": 0.3, "mean_absolute_difference_as_percent_of_the_mean_size": 1.7, "mean_absolute_difference_in_changes_between_members_as_percent_of_their_mean_size": 2.3}, "r²SCAN against HSE06": {"on_each_member's_sign": {"agree": 2, "disagree": 0}, "on_each_pair's_order": {"agree": 1, "disagree": 0}, "mean_difference": -0.85, "mean_absolute_difference_as_percent_of_the_mean_size": 8.8, "mean_absolute_difference_in_changes_between_members_as_percent_of_their_mean_size": 36.0}, "PBEsol against HSE06": {"on_each_member's_sign": {"agree": 2, "disagree": 0}, "on_each_pair's_order": {"agree": 1, "disagree": 0}, "mean_difference": -0.5, "mean_absolute_difference_as_percent_of_the_mean_size": 18.2, "mean_absolute_difference_in_changes_between_members_as_percent_of_their_mean_size": 74.4}}}, {"quantity": "the principal hyperfine coupling of ¹⁷O, for the shell and along the axis where it's largest in HSE06, in MHz", "methods_and_checks": ["These are calculated by DFT in VASP, in HSE06, a dielectric-dependent PBE0, r²SCAN and PBEsol, all at HSE06's static structure, with no spin–orbit coupling. Even in the hybrids, a small isotropic part can be off by tens of per cent or more for that reason, as each record's tests on radicals show. Each cell has one k-point. For the same spin density a coupling goes as 1/S. Against measured couplings, HSE06's median error in size was 7% for nuclei other than transition-metal guests' own, which passed our check, and 39% for those, which missed it: d³ and d⁵ ions were too small, and the d⁷ and d⁸ ions of Co, Ni and Cu too large."], "members": [{"member": "Li_Zn, S = 1/2", "HSE06": -308.0, "DD-PBE0": -309.0, "r²SCAN": -343.0, "PBEsol": -217.0}, {"member": "Zn_Ga, S = 1/2", "HSE06": -298.0, "DD-PBE0": -298.0, "r²SCAN": -288.0, "PBEsol": -167.0}], "agreement": {"margin": 1.0, "all methods": {"on_each_member's_sign": {"agree": 2, "disagree": 0}, "on_each_pair's_order": {"agree": 1, "disagree": 0}}, "DD-PBE0 against HSE06": {"on_each_member's_sign": {"agree": 2, "disagree": 0}, "on_each_pair's_order": {"agree": 1, "disagree": 0}, "mean_difference": -0.5, "mean_absolute_difference_as_percent_of_the_mean_size": 0.2, "mean_absolute_difference_in_changes_between_members_as_percent_of_their_mean_size": 10.0}, "r²SCAN against HSE06": {"on_each_member's_sign": {"agree": 2, "disagree": 0}, "on_each_pair's_order": {"agree": 1, "disagree": 0}, "mean_difference": -12.5, "mean_absolute_difference_as_percent_of_the_mean_size": 7.4, "mean_absolute_difference_in_changes_between_members_as_percent_of_their_mean_size": 450.0}, "PBEsol against HSE06": {"on_each_member's_sign": {"agree": 2, "disagree": 0}, "on_each_pair's_order": {"agree": 1, "disagree": 0}, "mean_difference": 111.0, "mean_absolute_difference_as_percent_of_the_mean_size": 36.6, "mean_absolute_difference_in_changes_between_members_as_percent_of_their_mean_size": 400.0}}}, {"quantity": "the principal hyperfine coupling of ⁶⁷Zn, for the shell and along the axis where it's largest in HSE06, in MHz", "methods_and_checks": ["These are calculated by DFT in VASP, in HSE06, a dielectric-dependent PBE0, r²SCAN and PBEsol, all at HSE06's static structure, with no spin–orbit coupling. Even in the hybrids, a small isotropic part can be off by tens of per cent or more for that reason, as each record's tests on radicals show. Each cell has one k-point. For the same spin density a coupling goes as 1/S. Against measured couplings, HSE06's median error in size was 7% for nuclei other than transition-metal guests' own, which passed our check, and 39% for those, which missed it: d³ and d⁵ ions were too small, and the d⁷ and d⁸ ions of Co, Ni and Cu too large."], "members": [{"member": "Li_Zn, S = 1/2", "HSE06": -21.1, "DD-PBE0": -21.0, "r²SCAN": -23.3, "PBEsol": -23.7}, {"member": "Zn_Ga, S = 1/2", "HSE06": -27.2, "DD-PBE0": -27.1, "r²SCAN": -31.8, "PBEsol": -22.9}], "agreement": {"margin": 1.0, "all methods": {"on_each_member's_sign": {"agree": 2, "disagree": 0}, "on_each_pair's_order": {"agree": 0, "disagree": 0, "too_close_to_tell": 1}}, "DD-PBE0 against HSE06": {"on_each_member's_sign": {"agree": 2, "disagree": 0}, "on_each_pair's_order": {"agree": 1, "disagree": 0}, "mean_difference": 0.1, "mean_absolute_difference_as_percent_of_the_mean_size": 0.4, "mean_absolute_difference_in_changes_between_members_as_percent_of_their_mean_size": 0.0}, "r²SCAN against HSE06": {"on_each_member's_sign": {"agree": 2, "disagree": 0}, "on_each_pair's_order": {"agree": 1, "disagree": 0}, "mean_difference": -3.4, "mean_absolute_difference_as_percent_of_the_mean_size": 14.1, "mean_absolute_difference_in_changes_between_members_as_percent_of_their_mean_size": 39.3}, "PBEsol against HSE06": {"on_each_member's_sign": {"agree": 2, "disagree": 0}, "on_each_pair's_order": {"agree": 0, "disagree": 0, "too_close_to_tell": 1}, "mean_difference": 0.85, "mean_absolute_difference_as_percent_of_the_mean_size": 14.3, "mean_absolute_difference_in_changes_between_members_as_percent_of_their_mean_size": 113.1}}}]}